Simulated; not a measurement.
{"formula": "K2EuP2S7", "space_group": "C2", "property": "magnetic ground state among collinear orders", "method": {"name": "r²SCAN+rVV10", "program": "dft", "known_error": "On compounds whose moments are Eu's in our tests, it told rightly whether a magnet has a net moment or is an antiferromagnet in 40 of 65, gave a net moment to 25 of the 51 antiferromagnets, and gave moments to all 6 that have no magnetic order. Its competing phases and elements may have used any of our builds. Put on one zero, their energies agreed within 0.13 meV per atom in nine of ten, but about one magnetic run in fifty ended in another state."}, "notes": ["The moments are spins alone, and a site's is that within a sphere whose radius is about 0.4 of its atom's shortest bond.", "A label such as S2 counts that element's sites, in the structure's order.", "The polarisation is averaged over about 0.1 eV.", "r²SCAN can make the volume of a compound of divalent Eu 5% too small."], "caution": "Some of these results are doubtful; see the notes after them.", "values": {"magnetic_order": "ferromagnetic", "kind_of_order_is_decided_in_this_method": false, "net_moment_μB_per_formula_unit": 6.02, "magnetisation_T": 0.22, "site_moments_μB": {"Eu": 6.42, "S2": -0.04, "S3": -0.03, "S4": -0.06, "S5": -0.05, "S6": -0.04, "S7": -0.03}, "spin_polarisation_at_fermi_level_percent": 72, "list_of_orders": [{"order": "parallel spins", "energy_meV_per_magnetic_atom": 0}, {"order": "spins opposed in none of the Eu–Eu pairs at 5.33 Å, none at 7.25 Å and all at 8.56 Å", "energy_meV_per_magnetic_atom": 0.7}, {"order": "spins opposed in none of the Eu–Eu pairs at 5.33 Å, all at 7.25 Å and all at 8.56 Å", "energy_meV_per_magnetic_atom": 2.4}, {"order": "spins opposed in none of the Eu–Eu pairs at 5.33 Å, all at 7.25 Å and none at 8.56 Å", "energy_meV_per_magnetic_atom": 2.9}, {"order": "spins opposed in all of the Eu–Eu pairs at 5.33 Å, none at 7.25 Å and all at 8.56 Å", "energy_meV_per_magnetic_atom": 8.7}]}, "structure": {"cell": {"a": 22.533, "b": 6.652, "c": 8.557, "beta": 77.36}, "sites": [["K", "4c", 0.0296, 0.0137, 0.2256], ["K", "4c", 0.1961, 0, 0.641], ["Eu", "4c", 0.1553, 0.5012, 0.0532], ["P", "4c", 0.0309, 0.5143, 0.8797], ["P", "4c", 0.2001, 0.0406, 0.2329], ["S", "4c", 0.0222, 0.5119, 0.2794], ["S", "4c", 0.0817, 0.263, 0.8821], ["S", "4c", 0.0821, 0.7641, 0.8855], ["S", "4c", 0.15, 0.7902, 0.3085], ["S", "4c", 0.1539, 0.2795, 0.3475], ["S", "4c", 0.2169, 0.5129, 0.713], ["S", "4c", 0.2131, 0.0923, 0.9911]], "relaxed_in": "r²SCAN+rVV10", "starting_structure": "a guess, made by putting other elements into another crystal's structure, and relaxing or resizing it with learned potentials"}, "ground_state": {"method": "r²SCAN+rVV10", "program": "dft", "energy_above_hull_meV_per_atom": 13}, "notes_on_the_results": {"notes": ["By their coarse meshes of k-points, the list's energies can be several meV off.", "The crystal's relaxation moved far from the starting structure.", "The magnetic order is undecided, since the lowest states are too close to rank with confidence. One of them has opposed spins and no net moment, and the values are for another.", "This is the lowest state found from 17 collinear starts. The list's distances and energies, per Eu, are from rougher runs with fewer k-points, on the structure relaxed from parallel spins. With the full k-points, and relaxed only where that promised a gain, the best other state lies 0.6 meV per Eu higher. The list leaves out further states, from +4.8 up.", "The ground state's Fermi level lies about 0.3 eV below a gap of about 2.5 eV, with 2 holes between them for every 24 atoms. The minority spin has a gap of 2.80 eV, with the Fermi level within 0.05 eV of its lower edge. r²SCAN puts europium's filled 4f states too high, which often closes a gap, and then makes its magnetic order and spin polarisation unreliable. In that functional the crystal's electrons nearly fill whole bands, so the real one may well be a semiconductor.", "r²SCAN+rVV10 can choose the wrong magnetic order in a metal."]}}